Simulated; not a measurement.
{"formula": "Y6MgSn2S14", "space_group": "P3", "property": "elastic stiffness", "method": {"name": "r²SCAN, from the stresses under strains of about 1% with the atoms relaxed, at 0 K", "program": "dft", "known_error": "In our tests of r²SCAN on semiconductors and insulators without moments, the bulk modulus was typically 6% from the measured one (167 crystals), and the shear modulus 4%, mostly too high (57)."}, "notes": ["The constants are the independent ones, in Voigt's notation, with x along a and y in the plane of a and b.", "The first three moduli are a polycrystal's, as Hill's means of Reuss's and Voigt's bounds, and they give the sound speeds and the Debye temperature. The hydrostatic bulk modulus is a single crystal's, in the limit of zero pressure. The minimum conductivity is Cahill's estimate of what vibrations alone would carry in the same solid fully disordered, at high temperature, and isn't the crystal's.", "An elastically stable crystal can still have unstable vibrations.", "The values leave out spin–orbit coupling.", "The remaining notes are on the crystal's structure and ground state.", "The gap in r²SCAN is typically 20 to 30% too narrow, by our tests."], "caution": "The crystal's structure or ground state is in some doubt; see the notes after the results.", "structure": {"cell": {"a": 9.714, "c": 6.223}, "sites": [["Y", "3d", 0.1532, 0.3578, 0], ["Y", "3d", 0.3642, 0.2116, 0.5122], ["Mg", "1a", 0, 0, 0.3326], ["Sn", "1b", "1/3", "2/3", 0.4379], ["Sn", "1c", "2/3", "1/3", 0.9498], ["S", "1b", "1/3", "2/3", 0.8203], ["S", "1c", "2/3", "1/3", 0.3303], ["S", "3d", 0.1104, 0.2507, 0.583], ["S", "3d", 0.0822, 0.5603, 0.2584], ["S", "3d", 0.2504, 0.1381, 0.105], ["S", "3d", 0.5193, 0.0821, 0.7695]], "relaxed_in": "r²SCAN", "starting_structure": "a guess, made by putting other elements into a known structure and scaling its cell"}, "values": {"bulk_modulus_GPa": 63.9, "shear_modulus_GPa": 32.1, "young_modulus_GPa": 82.4, "poisson_ratio": 0.29, "elastically_stable": true, "elastic_constants_GPa": {"C11": 109, "C12": 40.0, "C13": 47.7, "C33": 87.5, "C44": 36.2, "C14": 2.9, "C15": -0.7}, "density_g_per_cm3": 4.06, "hydrostatic_bulk_modulus_GPa": 63.7, "bulk_modulus_bounds_GPa": [63.7, 64.0], "shear_modulus_bounds_GPa": [31.4, 32.7], "universal_anisotropy_index": 0.22, "bulk_over_shear_modulus": 1.99, "young_moduli_along_x_y_z_GPa": [80.3, 80.3, 57.0], "linear_compressibilities_along_x_y_z_per_TPa": [4.69, 4.69, 6.32], "longitudinal_sound_speed_km_per_s": 5.12, "transverse_sound_speed_km_per_s": 2.81, "mean_sound_speed_km_per_s": 3.13, "debye_temperature_K": 332, "minimum_lattice_thermal_conductivity_W_per_m_K": 0.76}, "ground_state": {"method": "r²SCAN", "program": "dft", "energy_above_hull_meV_per_atom": 31, "magnetic_order": "none"}, "notes_on_the_results": {"notes": ["The remaining notes are on the crystal's structure and ground state.", "The crystal's relaxation moved far from the starting structure."]}, "run_times": {"this_property": ["r²SCAN relaxation in a fixed cell for the elastic constants, 5 runs (23 atoms, 36 k-points): from 9 s (3 steps) to 42 s (5 steps) on 16 vCPUs (AMD EPYC), summing to 2.7 min."]}}